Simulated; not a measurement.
{"title": "Pt dissolved in tetragonal Mo₂N", "series": ["Guests in tetragonal Mo₂N, between the sites", "Guests in tetragonal Mo₂N, on the Mo site", "Guests in tetragonal Mo₂N, on the N site", "Pt in conducting nitrides, between the sites", "Pt in conducting nitrides, on a metal's site", "Pt in conducting nitrides, on a non-metal's site"], "method": "Plane-wave PAW DFT in our DFT code, in a neutral periodic cell of the ideal crystal, of fixed size, at 0 K, with no zero-point energy or spin–orbit coupling. The learned potential PET-OMat-S 1.0 proposed starting structures, and gives none of the values. r²SCAN relaxed them with quicker settings: a 2×2×2 k-mesh, a smearing of 0.2 eV, coarser grids, larger cores for a host's late metals, and plane waves that fade out around 390 eV. r²SCAN's energies are single points at those structures, on a 6×6×6 mesh (interpolated from a coarser one) with that cutoff at 570 eV and a search for lower electronic and magnetic states, and are extrapolated from a smearing of 0.1 eV to none. PBEsol, RPBE and optB86b-vdW gave single points on the coarse mesh, with spin only where r²SCAN has moments and with those structures stretched to each one's own lattice, and take r²SCAN's correction for the mesh.", "definitions": "A solution energy is that of putting one guest atom in the crystal, and is positive where that costs energy. The guest comes from face-centred cubic Pt. A removed host atom joins its own pure element (body-centred cubic Mo; N₂ gas), so energies for different sites aren't for one equilibrium. A relaxation volume is by how much the defect would swell the crystal at a fixed shape (which the bulk modulus also assumes), from the cell's pressure. The strain energy is roughly what that swelling would take off the solution energy, and hasn't been taken off.", "known_errors": "These solution energies haven't been checked against measurements. In tests, a final mesh 1.6 times as dense moved 9 solution energies by 0.03 eV on average (0.9% of their size, and 0.06 eV at most). Cells of twice the size moved 15 solution energies by 0.05 eV on average (1.4% of their size, and 0.19 eV at most). VASP in our DFT code's place moved 9 solution energies by 0.01 eV on average (0.3% of their size, and 0.03 eV at most).", "doubts": ["Some of these results are doubtful; see the notes after them."], "host": {"name": "tetragonal Mo₂N", "structure": "β-Mo₂N type, which is rock salt with ordered vacancies on half the nitrogen sites", "space_group": "I4_1/amd (141)", "r²SCAN lattice constants, Å": [4.254, 4.254, 7.929], "r²SCAN bulk modulus, GPa": 318, "supercell": "96 sites, at least 11.63 Å from their images", "formation energy, eV per atom": {"r²SCAN": -0.32, "PBEsol": -0.41, "RPBE": -0.14, "optB86b-vdW": -0.39}, "r²SCAN mean Bader charges, e": {"Mo": 0.79, "N": -1.57}}, "sites": {"on the Mo site": {"solution energy, eV": {"against pure Mo": {"r²SCAN": 1.0, "PBEsol": 1.31, "RPBE": 0.93, "optB86b-vdW": 1.15}}, "agreement": "r²SCAN, PBEsol, RPBE and optB86b-vdW put it from 0.93 to 1.31 eV, a spread of 38% of r²SCAN's value.", "in r²SCAN": {"guest's nearest atoms' distances, Å": {"N": [2.35, 2.35, 2.59], "Mo": [2.63, 2.63, 2.65, 2.65, 3.06]}, "guest's Bader charge, e": -0.61, "guest's Bader volume, Å³": 18.1, "guest's moment, μB": 0.0, "relaxation volume, Å³": 4.7, "those distances in the perfect crystal, Å": {"N": [2.09, 2.13, 2.13]}, "guest's distance from the site, Å": 0.67, "largest move of a host atom, Å": 0.26, "strain energy of the fixed cell, eV": 0.02, "atoms around the guest (x y z from it, Å)": "N 0.00 -2.20 0.83; N 0.00 2.21 0.83; N 0.00 0.00 2.59; Mo 0.00 2.29 -1.29; Mo 0.00 -2.29 -1.29; Mo -2.33 -0.02 -1.26; Mo 2.33 0.02 -1.26; Mo 0.00 0.00 -3.06; Mo 2.09 -2.23 0.90; Mo -2.09 2.23 0.90; N 2.13 2.11 -1.11; N -2.13 -2.11 -1.11; Mo 2.09 2.23 0.97; Mo -2.09 -2.23 0.97; N -2.13 2.10 -1.18; N 2.13 -2.10 -1.18; Mo 2.02 -0.01 2.72; Mo -2.02 0.01 2.72"}}, "on the N site": {"solution energy, eV": {"against pure N": {"r²SCAN": 5.85, "PBEsol": 6.37, "RPBE": 5.11, "optB86b-vdW": 6.09}}, "agreement": "r²SCAN, PBEsol, RPBE and optB86b-vdW put it from 5.11 to 6.37 eV, a spread of 22% of r²SCAN's value.", "in r²SCAN": {"guest's nearest atoms' distances, Å": {"Mo": [2.34, 2.34, 2.47, 2.47, 2.6, 2.6, 2.99, 2.99], "N": [2.84, 2.84]}, "guest's Bader charge, e": -1.3, "guest's Bader volume, Å³": 17.7, "guest's moment, μB": 0.0, "relaxation volume, Å³": 19.3, "those distances in the perfect crystal, Å": {"Mo": [2.09, 2.09, 2.13, 2.13, 2.13, 2.13]}, "guest's distance from the site, Å": 0.43, "largest move of a host atom, Å": 0.58, "strain energy of the fixed cell, eV": 0.32, "atoms around the guest (x y z from it, Å)": "Mo 2.27 0.55 -0.16; Mo -0.55 -2.27 0.16; Mo -0.42 0.32 2.41; Mo -0.32 0.42 -2.41; Mo -0.35 2.58 0.02; Mo -2.58 0.35 -0.02; N -0.33 -1.79 2.18; N 1.80 0.33 -2.18; Mo 1.75 -1.71 1.72; Mo 1.72 -1.75 -1.72; N -0.29 2.37 2.11; N -2.37 0.29 -2.11"}}, "added, as an interstitial": {"solution energy, eV": {"r²SCAN": 4.21, "PBEsol": 4.4, "RPBE": 3.97, "optB86b-vdW": 4.16}, "agreement": "r²SCAN, PBEsol, RPBE and optB86b-vdW put it from 3.97 to 4.40 eV, a spread of 10% of r²SCAN's value.", "in r²SCAN": {"form": "The guest lies off the sites, 1.88 Å from the nearest.", "guest's nearest atoms' distances, Å": {"Mo": [2.37, 2.37, 2.41, 2.42, 2.53, 2.54], "N": [2.83, 2.9, 2.9, 2.98, 2.98, 3.0, 3.0]}, "guest's Bader charge, e": -0.97, "guest's Bader volume, Å³": 16.8, "guest's moment, μB": 0.0, "relaxation volume, Å³": 21.9, "atoms around the guest (x y z from it, Å)": "Mo 0.16 -0.37 -2.33; Mo 0.37 -0.16 2.33; Mo -2.41 -0.12 -0.03; Mo 0.13 2.41 0.03; Mo 0.12 -2.53 -0.10; Mo 2.53 -0.11 0.10; N -2.00 2.00 0.00; N 0.14 1.97 2.13; N -1.96 -0.14 -2.13; N -2.01 -2.21 0.07; N 2.21 2.01 -0.07; N 0.13 -2.22 2.02; N 2.22 -0.13 -2.02; N 2.22 -2.22 -0.01", "strain energy of the fixed cell, eV": 0.41}}}, "notes_on_the_results": {"doubts": ["With the quicker settings the perfect supercell distorts by itself, and gains 0.18 eV. Its defects may distort it differently, so their energies are uncertain by about that much.", "In r²SCAN this ideal crystal would gain by forming vacancies at any chemical potentials, so a real one probably differs from it, and nothing is given for an equilibrium.", "In r²SCAN the guest and a vacancy on the Mo sites still repel by 0.69 eV when 4.98 Å apart. If that comes from the cell's size, that site's solution, binding and activation energies are off by up to as much.", "With the quicker settings r²SCAN also found a structure 0.48 eV under the lowest interstitial, in which the defect has come apart or disordered the host. It isn't counted."]}, "run_times": ["r²SCAN relaxation of the perfect supercell, in our DFT code (96 atoms): 57 s on 16 vCPUs (AMD EPYC).", "r²SCAN single points at the full cutoff, on the fine mesh with a search for lower electronic states, and on the coarse mesh, in our DFT code, 7 runs (96 to 97 atoms): 886 to 3,875 s each on 16 vCPUs (AMD EPYC, Intel Xeon).", "single points in PBEsol, RPBE, optB86b-vdW, in our DFT code, 4 runs (96 to 97 atoms): 186 to 3,373 s each on 8 vCPUs (AMD EPYC, Intel Xeon).", "relaxations of a reference crystal or molecule in each functional, in our DFT code, 8 runs (1 to 6 atoms): 7 to 141 s each on 8 vCPUs (AMD EPYC, Intel Xeon).", "a search for single sites' forms with the learned potential PET-OMat-S 1.0, which only proposes structures, 2 runs (96 atoms): 51 to 84 s each on 4 vCPUs (Intel Xeon).", "r²SCAN relaxations of one site, in our DFT code, 2 runs (96 atoms): 107 to 308 s each on 8 vCPUs (AMD EPYC).", "a search for forms and paths with the learned potential PET-OMat-S 1.0, which only proposes structures, 2 runs (97 atoms): 872 to 1,058 s each on 8 vCPUs (AMD EPYC, Intel Xeon).", "a stretch of the search for the lowest path, which is many r²SCAN relaxations and elastic bands, in our DFT code, 4 runs (97 atoms): 1,482 to 2,841 s each on 16 vCPUs (AMD EPYC, Intel Xeon)."]}